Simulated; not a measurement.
{"material": "Pnma PtSi(100) on Imma BaPbO₃(110)", "family": "metals on semiconductors and insulators", "design": {"substrate": "BaPbO3", "film": "PtSi", "fit": 1}, "method": "One abrupt interface between two stoichiometric slabs in vacuum, at 0 K, with the film strained to the substrate. Indices are on the axes of each space group's standard setting. Each crystal was relaxed beforehand in r²SCAN+rVV10 in VASP. The learned potential PET-MAD ranked its faces and endings, and with D3 chose the arrangement, and but for magnetic metals and some other magnets set the film's thinning and inner displacements and each slab's far face, which DFT holds as they are. r²SCAN+rVV10 in our DFT code (PAW, 480 eV, dipole correction) relaxed up to 6 Å on each side of the interface, and the same atoms of each slab alone, for up to three pairs of endings. The values are those of the pair with the highest work of separation less the cost of its two cuts, which is the potential's less what the bare slabs gain in DFT. Band edges are those of the unstrained bulk crystals in HSE06, plus any spin–orbit shift from r²SCAN in VASP, lined up by the atoms' potentials in each slab's middle, and followed to the interface along any field there.", "check_against_measurements": {"summary": "The barriers were compared with published measurements on 249 pairs, whatever face was measured and with a pair's two barriers related by its measured gap, and were 0.45 eV off for electrons and 0.53 for holes (root mean square), with the largest misses on wide gaps. Their differences between two substrates under one metal beat predicting none, though for electrons only narrowly without the gaps of over 5 eV, but those between two metals on one substrate didn't: they were 0.44 eV off against 0.38, though 70% of those measured at 0.2 eV or more had the right sign. The works were compared with those of 62 pairs, mostly from liquid drops on ceramics or glass and then raised by 28% (the median by which the solid metals' calculated surface energies exceed their liquids' measured surface tensions), and were 0.76 J/m² too high on average, most of all on nitrides, SiC and diamond, and their differences were worse than predicting none (1.04 against 0.54 J/m²). The dipole is unchecked. Where two metals' barriers were calculated to differ by 0.65 eV or more, the measured difference was typically a third of that, so a ranking of metals is the calculation's, and may not hold in real contacts. The 25 electron barriers that were calculated at 0.6 eV or less, with 1.5 eV or more for holes, were 0.5 eV too low on average. About a fifth of the library was added after this comparison: most of its magnets, ordered alloys and semimetals, every crystal of over 24 atoms, and those with Pr, Nd or a noble gas. Eleven electron barriers with those metals, seven of them Cr's, were then 0.77 eV off, or 0.43 without Cr on BN, which was 2.2 eV too low. Three more were stopped unfinished.", "properties": {"electron barrier": {"bar": "missed, with an error in a change of substrate of 0.63 eV, against a bar of 0.40 and 1.31 for predicting no change", "least_change_taken_as_resolved": "0.65 eV"}, "hole barrier": {"bar": "missed, with an error in a change of substrate of 0.80 eV, against a bar of 0.40 and 1.71 for predicting no change", "least_change_taken_as_resolved": "0.8 eV"}}, "failed": {"a barrier's change between two metals on one substrate": "an error of 0.44 eV, against a bar of 0.40 and 0.38 for predicting no change", "work of separation": "an error in a change of 1.04 J/m², against a bar of 0.45 and 0.54 for predicting no change"}}, "known_limit": "Against measurements of liquid metals on crystals with a gap, this method's works of separation did worse than predicting no change. They are those of ideal, clean faces, and can be many times the measured ones, above all on diamond, SiC and nitrides. Our DFT code often warns that a k-mesh, which is shifted off Γ, lacks the crystal's symmetry. For 107 bulk crystals with that warning, the HSE06 gaps were within 0.1 eV of VASP's. Its effect on the slabs is untested.", "warnings": ["Spin–orbit coupling may close or invert BaPbO₃'s gap, which these edges don't allow for, so they may be out by a few tenths of an eV.", "Nothing tests how far the two crystals would react in time, or whether this interface could be grown. Other faces, endings or oxygen contents can give very different values."], "caution": "Some of these results are doubtful; see the notes after them.", "substrate": {"formula": "BaPbO3", "space_group": "Imma", "lattice_lengths_A": [6.028, 8.507, 6.11], "face": "(110)", "cells_in_the_ending": 2, "outer_planes_before_relaxing": "BaO₃, Pb₂ at 1.2 Å, Ba₂O₄ at 2.4 Å, O₂ at 2.6 Å", "on_the_relaxed_bare_face": "each element's outermost atom lies at a depth of 0.0 Å for O, 0.1 Å for Ba and 1.3 Å for Pb", "hse06_gap_eV": 0.52, "r2scan_rvv10_gap_without_spin_orbit_coupling_eV": 0.3, "spin_orbit_coupling_included": true, "bare_ionisation_energy_eV": 6.36, "bare_electron_affinity_eV": 5.84}, "film": {"formula": "PtSi", "space_group": "Pnma", "lattice_lengths_A": [5.611, 3.606, 5.932], "face": "(100)", "cells_in_the_ending": 1, "outer_planes_before_relaxing": "Si, Pt₂ at 1.0 Å, Si at 2.0 Å, Si at 2.8 Å", "on_the_relaxed_bare_face": "each element's outermost atom lies at a depth of 0.0 Å for Si and 0.9 Å for Pt", "note": "The lattice lengths are the unstrained crystal's, and the bare levels the strained film's.", "bare_work_function_eV": 5.15}, "fit": "3 cells of PtSi(100) on 2 of BaPbO₃(110), with [001] along [001], in 63.7 Å² and 150 atoms; the film is strained by +3.0% and −3.6% in the plane and +0.8% along its normal", "values": {"electron_barrier_eV": -0.43, "hole_barrier_eV": 0.95, "work_of_separation_J_per_m2": 3.26, "shortest_distance_across_A": 1.56, "interface_dipole_eV": -0.26}, "standard_errors": {"electron_barrier_eV": 0.43, "hole_barrier_eV": 0.43, "interface_dipole_eV": 0.43}, "definitions": {"electron_barrier_eV": "The substrate's conduction edge less the Fermi level.", "hole_barrier_eV": "The Fermi level less the substrate's valence edge.", "work_of_separation_J_per_m2": "The energy to part the interface into two relaxed slabs, with the film still strained.", "shortest_distance_across_A": "The shortest distance between an atom of the substrate and one of the film.", "interface_dipole_eV": "How far joining raises the film's levels against the substrate's, from where a common vacuum level puts them.", "standard_errors": "Rough allowances for tied endings, a field in a slab, charge in r²SCAN's bands or a semimetal's gap on the k-mesh. They aren't statistical, and leave out the method's own error."}, "search": ["the learned potential PET-MAD, with D3's dispersion, relaxed 32 placings, and has a work of separation of 3.29 J/m² for this one", "BaPbO₃(110) is made neutral by a partly filled outer plane, and ends, before relaxing and in 2 cells of its face, in BaO₃, Pb₂ at 1.2 Å, Ba₂O₄ at 2.4 Å, O₂ at 2.6 Å", "PtSi ends, before relaxing and in one cell of its face, in Si, Pt₂ at 1.0 Å, Si at 2.0 Å, Si at 2.8 Å"], "other_endings": [], "bonding": "shortest distance across 1.56 Å (Si–O, the film's atom first); contacts within 1.17 times their covalent radii and 0.7 Å of both atoms' shortest: Si–O 4.7 per nm² at 1.56–1.59 Å, Pt–Ba 4.7 per nm² at 3.48–3.97 Å", "structure": {"cell_A": [[-3.089, 5.272, 0.0], [-8.995, -5.272, 0.0], [0.0, 0.0, 50.4]], "symbols": "Ba O O O Pb Pb O O Ba O Ba O O O Pb Pb O O Ba O Ba O O O Pb Pb O O Ba O Ba O O O Pb Pb O O Ba O Ba O O O Pb Pb O O Ba O Ba O O O Pb Pb O O Ba O Ba O O O Pb Pb O O Ba O Ba O O O Pb Pb O O Ba O Ba O O O Pb Pb O O O Ba Si Pt Pt Si Si Pt Pt Si Si Pt Pt Si Si Pt Pt Si Si Pt Pt Si Si Pt Pt Si Si Pt Pt Si Si Pt Pt Si Si Pt Pt Si Si Pt Pt Si Si Pt Pt Si Si Pt Pt Si Si Pt Pt Si Si Pt Pt Si Si Pt Pt Si", "substrate_atoms": 90, "positions_from_the_learned_potential_A": [[-5.84, 3.34, 6.68], [-4.36, 1.2, 6.74], [-1.32, 0.22, 7.1], [-7.77, 1.53, 6.52], [-9.03, 1.72, 8.03], [-2.7, 1.56, 7.87], [-4.72, 2.79, 9.0], [-7.62, -3.11, 9.1], [-3.16, 5.14, 9.33], [-4.68, -2.15, 9.03], [-5.84, 0.23, 9.08], [-10.69, -2.29, 9.08], [-3.05, 0.29, 9.56], [-8.55, 0.08, 9.33], [-3.0, -1.7, 10.41], [-8.96, -1.76, 10.33], [-6.21, 1.6, 11.39], [-9.26, -3.58, 11.45], [-9.03, 1.74, 11.67], [-4.39, 4.09, 11.69], [-3.03, 1.79, 11.7], [-7.33, -1.27, 11.66], [-4.31, -0.89, 11.87], [-10.36, -0.73, 11.7], [-8.97, -5.26, 12.87], [-6.02, 0.01, 12.87], [-7.76, 0.76, 13.92], [-1.72, 0.76, 13.92], [-2.99, -1.72, 14.1], [-7.68, -4.03, 14.1], [-9.03, -1.72, 14.1], [-4.73, 1.24, 14.1], [-5.78, -1.62, 14.28], [-2.82, 3.66, 14.28], [-5.98, -3.5, 15.33], [-3.02, 1.77, 15.33], [-9.26, -0.12, 16.38], [-3.22, -0.12, 16.38], [-12.05, -0.01, 16.56], [-7.36, 2.3, 16.56], [-6.01, -0.01, 16.56], [-10.32, -2.98, 16.56], [-7.28, -2.5, 16.74], [-4.33, 2.78, 16.74], [-2.98, -1.75, 17.78], [-9.02, -1.75, 17.78], [-10.77, -1.0, 18.83], [-4.72, -1.0, 18.83], [-6.0, -3.48, 19.01], [-1.69, -0.52, 19.01], [-3.04, 1.79, 19.01], [-7.73, -0.52, 19.01], [-8.78, -3.38, 19.19], [-5.83, 1.89, 19.19], [-8.98, -5.26, 20.24], [-6.03, 0.01, 20.24], [-3.27, 3.39, 21.29], [-6.23, -1.88, 21.29], [-6.06, 3.5, 21.47], [-10.37, 0.53, 21.47], [-9.02, -1.77, 21.47], [-4.33, 0.53, 21.47], [-1.29, 1.01, 21.65], [-7.34, 1.01, 21.65], [-5.99, -3.51, 22.7], [-3.04, 1.76, 22.7], [-4.76, 2.45, 23.79], [-7.67, -2.73, 23.91], [-8.99, -5.23, 23.97], [-4.68, -2.28, 23.88], [-6.04, 0.03, 23.94], [-10.7, -2.3, 23.96], [-2.73, 0.08, 24.01], [-8.84, 0.16, 24.19], [-3.04, -1.76, 25.2], [-9.04, -1.71, 25.23], [-6.36, 1.63, 26.19], [-9.27, -3.52, 26.48], [-5.95, -3.44, 26.46], [-4.33, 4.1, 26.14], [-3.07, 1.75, 26.12], [-7.47, -1.14, 26.74], [-4.47, -0.59, 26.29], [-10.42, -0.7, 26.63], [-0.21, -0.12, 27.72], [-5.91, 0.14, 27.75], [-4.52, -2.53, 28.97], [-2.39, 1.67, 28.71], [-7.28, -3.96, 29.07], [-9.17, -1.78, 28.6], [-8.48, 1.4, 43.88], [-9.29, -0.67, 43.02], [-6.52, -1.96, 42.9], [-7.35, -3.98, 42.02], [-7.41, -0.42, 41.25], [-9.62, -0.08, 40.15], [-6.24, -2.42, 40.06], [-8.46, -2.07, 39.18], [-8.48, 1.4, 38.34], [-9.28, -0.69, 37.35], [-6.57, -1.87, 37.28], [-7.37, -3.95, 36.3], [-7.37, -0.47, 35.47], [-9.58, -0.15, 34.63], [-6.2, -2.48, 34.5], [-8.42, -2.1, 33.45], [-8.52, 1.52, 32.54], [-9.4, -0.52, 31.85], [-6.61, -1.8, 31.68], [-7.39, -3.9, 30.65], [-11.48, -0.36, 43.88], [-3.29, 2.85, 43.02], [-9.52, -3.72, 42.9], [-1.35, -0.46, 42.02], [-10.41, -2.18, 41.25], [-3.63, 3.43, 40.15], [-9.24, -4.18, 40.06], [-2.46, 1.44, 39.18], [-11.48, -0.36, 38.34], [-3.28, 2.83, 37.35], [-9.57, -3.63, 37.28], [-1.37, -0.44, 36.3], [-10.39, -2.23, 35.48], [-3.61, 3.38, 34.62], [-9.18, -4.24, 34.48], [-2.43, 1.35, 33.53], [-11.65, -0.3, 32.45], [-3.3, 2.78, 31.89], [-9.59, -3.53, 31.73], [-2.44, 1.28, 30.22], [-5.49, 3.16, 43.88], [-6.29, 1.09, 43.02], [-3.52, -0.21, 42.9], [-4.35, -2.22, 42.02], [-4.41, 1.33, 41.25], [-6.62, 1.67, 40.15], [-3.24, -0.66, 40.06], [-5.46, -0.32, 39.18], [-5.48, 3.16, 38.34], [-6.28, 1.07, 37.35], [-3.57, -0.11, 37.28], [-4.37, -2.2, 36.3], [-4.4, 1.27, 35.46], [-6.61, 1.62, 34.57], [-3.24, -0.75, 34.42], [-5.49, -0.33, 33.41], [-5.53, 3.31, 32.37], [-6.38, 1.23, 31.7], [-3.75, -0.12, 31.59], [-4.49, -2.1, 30.47]], "relaxed_positions_A": [[-5.84, 3.34, 6.68], [-4.36, 1.2, 6.74], [-1.32, 0.22, 7.1], [-7.77, 1.53, 6.52], [-9.03, 1.72, 8.03], [-2.7, 1.56, 7.87], [-4.72, 2.79, 9.0], [-7.62, -3.11, 9.1], [-3.16, 5.14, 9.33], [-4.68, -2.15, 9.03], [-5.84, 0.23, 9.08], [-10.69, -2.29, 9.08], [-3.05, 0.29, 9.56], [-8.55, 0.08, 9.33], [-3.0, -1.7, 10.41], [-8.96, -1.76, 10.33], [-6.21, 1.6, 11.39], [-9.26, -3.58, 11.45], [-9.03, 1.74, 11.67], [-4.39, 4.09, 11.69], [-3.03, 1.79, 11.7], [-7.33, -1.27, 11.66], [-4.31, -0.89, 11.87], [-10.36, -0.73, 11.7], [-8.97, -5.26, 12.87], [-6.02, 0.01, 12.87], [-7.76, 0.76, 13.92], [-1.72, 0.76, 13.92], [-2.99, -1.72, 14.1], [-7.68, -4.03, 14.1], [-9.03, -1.72, 14.1], [-4.73, 1.24, 14.1], [-5.78, -1.62, 14.28], [-2.82, 3.66, 14.28], [-5.98, -3.5, 15.33], [-3.02, 1.77, 15.33], [-9.26, -0.12, 16.38], [-3.22, -0.12, 16.38], [-12.05, -0.01, 16.56], [-7.36, 2.3, 16.56], [-6.01, -0.01, 16.56], [-10.32, -2.98, 16.56], [-7.28, -2.5, 16.74], [-4.33, 2.78, 16.74], [-2.98, -1.75, 17.78], [-9.02, -1.75, 17.78], [-10.77, -1.0, 18.83], [-4.72, -1.0, 18.83], [-6.0, -3.48, 19.01], [-1.69, -0.52, 19.01], [-3.04, 1.79, 19.01], [-7.73, -0.52, 19.01], [-8.78, -3.38, 19.19], [-5.83, 1.89, 19.19], [-8.98, -5.26, 20.24], [-6.03, 0.01, 20.24], [-3.27, 3.39, 21.29], [-6.23, -1.88, 21.29], [-6.06, 3.5, 21.47], [-10.37, 0.53, 21.47], [-9.02, -1.77, 21.47], [-4.33, 0.53, 21.47], [-1.29, 1.01, 21.65], [-7.34, 1.01, 21.65], [-5.99, -3.51, 22.7], [-3.04, 1.76, 22.7], [-4.75, 2.46, 23.8], [-7.65, -2.75, 23.93], [-9.0, -5.24, 23.96], [-4.69, -2.31, 23.91], [-6.03, 0.03, 23.94], [-10.7, -2.33, 23.97], [-2.76, 0.08, 24.01], [-8.84, 0.15, 24.16], [-3.04, -1.76, 25.2], [-9.04, -1.72, 25.22], [-6.37, 1.63, 26.19], [-9.25, -3.52, 26.48], [-5.97, -3.44, 26.42], [-4.34, 4.11, 26.14], [-3.07, 1.76, 26.13], [-7.48, -1.14, 26.72], [-4.47, -0.59, 26.29], [-10.42, -0.72, 26.59], [-0.2, -0.11, 27.7], [-5.92, 0.13, 27.72], [-4.44, -2.54, 29.01], [-2.32, 1.64, 28.72], [-7.29, -3.96, 29.03], [-9.16, -1.77, 28.58], [-8.51, 1.43, 43.84], [-9.31, -0.64, 42.97], [-6.54, -1.93, 42.85], [-7.37, -3.95, 41.97], [-7.43, -0.4, 41.21], [-9.64, -0.05, 40.11], [-6.26, -2.39, 40.01], [-8.48, -2.04, 39.13], [-8.5, 1.43, 38.29], [-9.3, -0.66, 37.31], [-6.59, -1.84, 37.24], [-7.39, -3.92, 36.25], [-7.39, -0.43, 35.43], [-9.6, -0.13, 34.59], [-6.21, -2.46, 34.48], [-8.43, -2.07, 33.43], [-8.55, 1.53, 32.49], [-9.4, -0.51, 31.81], [-6.64, -1.82, 31.65], [-7.39, -3.91, 30.61], [-11.5, -0.33, 43.84], [-3.31, 2.88, 42.97], [-9.54, -3.69, 42.85], [-1.37, -0.44, 41.97], [-10.43, -2.15, 41.21], [-3.65, 3.46, 40.11], [-9.26, -4.15, 40.01], [-2.48, 1.47, 39.13], [-11.5, -0.33, 38.29], [-3.3, 2.86, 37.31], [-9.59, -3.6, 37.24], [-1.39, -0.41, 36.25], [-10.42, -2.19, 35.44], [-3.62, 3.41, 34.56], [-9.21, -4.2, 34.46], [-2.44, 1.39, 33.49], [-11.64, -0.29, 32.43], [-3.29, 2.79, 31.83], [-9.56, -3.54, 31.71], [-2.36, 1.23, 30.24], [-5.51, 3.19, 43.84], [-6.31, 1.12, 42.97], [-3.54, -0.18, 42.85], [-4.37, -2.19, 41.97], [-4.43, 1.36, 41.21], [-6.64, 1.7, 40.11], [-3.26, -0.63, 40.01], [-5.48, -0.29, 39.13], [-5.5, 3.19, 38.29], [-6.3, 1.1, 37.31], [-3.59, -0.08, 37.24], [-4.39, -2.17, 36.25], [-4.42, 1.32, 35.43], [-6.61, 1.65, 34.53], [-3.26, -0.71, 34.4], [-5.51, -0.33, 33.37], [-5.54, 3.3, 32.35], [-6.4, 1.21, 31.71], [-3.71, -0.1, 31.61], [-4.52, -2.05, 30.48]], "largest_force_eV_per_A": 0.038}, "notes_on_the_results": {"warnings": ["BaPbO₃'s bare levels, and so the dipole, are those of its partly filled plane, and may be far from a real surface's. So may the line-up, where the crystals hardly bond.", "The Fermi level has reached r²SCAN's own conduction band, whose carriers hold it back, so the barriers are less sure. The edges are read just behind the relaxed atoms.", "A negative barrier's size isn't reliable, since the edges were corrected after the charge had settled, and the k-mesh misses the band's extremum. It means that there is little or no barrier, and that the other is about the gap.", "The joined cell has rearranged, moving an atom of O in BaPbO₃ by 2.0 Å and an atom of Si in PtSi by 1.9 Å, and another search could end elsewhere.", "The crystals have begun to react or mix, and the values include that. These atoms have lost at least half of their shortest bonds to their own crystal, and are bonded to the other: 2 O of BaPbO₃ (from Pb to Si)."]}, "run_times": ["structure search with the learned potential PET-MAD and D3 (150 atoms): 790 s on 16 vCPUs (AMD EPYC).", "r²SCAN+rVV10 potentials and edges of a bulk crystal in our DFT code (10 atoms): 17 s on 16 vCPUs (AMD EPYC).", "HSE06 band edges of a bulk crystal in our DFT code (10 atoms): 14 s on 16 vCPUs (Intel Xeon).", "r²SCAN+rVV10 relaxation of a slab in our DFT code, 3 runs (60 to 150 atoms): 61 to 813 s each on 16 vCPUs (AMD EPYC).", "r²SCAN+rVV10 single point of a slab in our DFT code (150 atoms): 174 s on 60 vCPUs (AMD EPYC).", "r²SCAN+rVV10 single point of a slab in our DFT code, 2 runs (60 to 90 atoms): 64 to 160 s each on 16 vCPUs (AMD EPYC)."]}